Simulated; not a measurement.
{"series": "Selective deposition: HfCl₄ [hafnium tetrachloride] on a layer of pyrrole on each surface", "what_changes": "the surface", "about": "These values are gathered from the members' own records, and the series may have further members that aren't given here. A pair of members is compared in the methods that have both. The methods disagree on it if two put it in opposite orders, each by more than any stated margin, and it's otherwise too close to tell if one is within that margin. Signs are counted likewise. A percentage is null where the mean size is within the margin. Agreement between methods doesn't show that they're right.", "quantities": [{"quantity": "the whole precursor's adsorption energy on the full layer, in eV", "methods_and_checks": ["Plane-wave PAW DFT on slabs in the DFT code. Learned potentials proposed the structures, r²SCAN+rVV10 converged them, and any other method is a single point on those. Energies have no zero-point terms. Each member has the fastest of its searched reactions, by transition-state theory at 250 °C and 10 Pa, so the sort can change along the series. A product can fall back until its by-product leaves, or until a further step uses it up, which is assumed to take a second. An H atom that splits off an arriving molecule on a metal is assumed not to return. The layer is one packing in a small periodic cell, on an ideal slab, and a missing molecule repeats in every cell. A real layer has a range of gaps, and boundaries and dirt, and can spread aside to make room. A co-reactant can also change it, as by hydrolysing a silane's remaining ligands. So these numbers don't say whether a real film grows. No barrier in a layer has been checked against a measurement. Forty cases on layers were searched again, from another seed and with twice the effort. In r²SCAN+rVV10, 76 bound states moved by 0.06 eV on average (5% of the binding), and three were lower by 0.2 to 0.9 eV. 126 reactions' tops moved by 0.15 eV (13% of their mean distance from the gas's level): 12 were lower by 0.2 to 1.3 eV, and 14 higher by 0.2 to 1.0. So the fastest rate at 250 °C moved over a hundredfold on 17 of 75 faces. Both searches share their potentials and their rules for sites, and can miss the same path. These are calculated steps on ideal slabs, and no forecast of whether or where a film grows, even where the methods agree. A rule that we built on such steps called 22 of 50 published cases of selective deposition rightly (44%), where always saying “no selectivity” gets 25."], "members": [{"member": "amorphous HfO₂ with 6.7 OH per nm²", "r²SCAN+rVV10": -0.94, "rev-vdW-DF2": -0.8, "optB88-vdW": -1.02, "HSE06-D3(BJ)": -1.09, "ωB97M-V": -1.03}, {"member": "bare Cu(111)", "r²SCAN+rVV10": -1.21, "rev-vdW-DF2": -0.9, "optB88-vdW": -1.12}, {"member": "bare W(110)", "r²SCAN+rVV10": -0.65, "rev-vdW-DF2": -0.55, "optB88-vdW": -0.76}], "agreement": {"margin": 0.1, "all methods": {"on_each_member's_sign": {"agree": 3, "disagree": 0}, "on_each_pair's_order": {"agree": 2, "disagree": 0, "too_close_to_tell": 1}}, "rev-vdW-DF2 against r²SCAN+rVV10": {"on_each_member's_sign": {"agree": 3, "disagree": 0}, "on_each_pair's_order": {"agree": 2, "disagree": 0, "too_close_to_tell": 1}, "mean_difference": 0.183, "mean_absolute_difference_as_percent_of_the_mean_size": 19.6, "mean_absolute_difference_in_changes_between_members_as_percent_of_their_mean_size": 37.5}, "optB88-vdW against r²SCAN+rVV10": {"on_each_member's_sign": {"agree": 3, "disagree": 0}, "on_each_pair's_order": {"agree": 2, "disagree": 0, "too_close_to_tell": 1}, "mean_difference": -0.0333, "mean_absolute_difference_as_percent_of_the_mean_size": 10.0, "mean_absolute_difference_in_changes_between_members_as_percent_of_their_mean_size": 35.7}}}, {"quantity": "the energy of the fastest reaction's top on the full layer, from the reactants, in eV"}, {"quantity": "the whole precursor's adsorption energy on the layer with one molecule missing, in eV", "methods_and_checks": ["Plane-wave PAW DFT on slabs in the DFT code. Learned potentials proposed the structures, r²SCAN+rVV10 converged them, and any other method is a single point on those. Energies have no zero-point terms. Each member has the fastest of its searched reactions, by transition-state theory at 250 °C and 10 Pa, so the sort can change along the series. A product can fall back until its by-product leaves, or until a further step uses it up, which is assumed to take a second. An H atom that splits off an arriving molecule on a metal is assumed not to return. The layer is one packing in a small periodic cell, on an ideal slab, and a missing molecule repeats in every cell. A real layer has a range of gaps, and boundaries and dirt, and can spread aside to make room. A co-reactant can also change it, as by hydrolysing a silane's remaining ligands. So these numbers don't say whether a real film grows. No barrier in a layer has been checked against a measurement. Forty cases on layers were searched again, from another seed and with twice the effort. In r²SCAN+rVV10, 76 bound states moved by 0.06 eV on average (5% of the binding), and three were lower by 0.2 to 0.9 eV. 126 reactions' tops moved by 0.15 eV (13% of their mean distance from the gas's level): 12 were lower by 0.2 to 1.3 eV, and 14 higher by 0.2 to 1.0. So the fastest rate at 250 °C moved over a hundredfold on 17 of 75 faces. Both searches share their potentials and their rules for sites, and can miss the same path. These are calculated steps on ideal slabs, and no forecast of whether or where a film grows, even where the methods agree. A rule that we built on such steps called 22 of 50 published cases of selective deposition rightly (44%), where always saying “no selectivity” gets 25."], "members": [{"member": "amorphous HfO₂ with 6.7 OH per nm²", "r²SCAN+rVV10": -2.25, "rev-vdW-DF2": -1.85, "optB88-vdW": -2.16, "HSE06-D3(BJ)": -2.49, "ωB97M-V": -2.45}, {"member": "bare Cu(111)", "r²SCAN+rVV10": -2.13, "rev-vdW-DF2": -1.68, "optB88-vdW": -1.82}, {"member": "bare W(110)", "r²SCAN+rVV10": -1.4, "rev-vdW-DF2": -1.12, "optB88-vdW": -1.24}], "agreement": {"margin": 0.1, "all methods": {"on_each_member's_sign": {"agree": 3, "disagree": 0}, "on_each_pair's_order": {"agree": 3, "disagree": 0}}, "rev-vdW-DF2 against r²SCAN+rVV10": {"on_each_member's_sign": {"agree": 3, "disagree": 0}, "on_each_pair's_order": {"agree": 3, "disagree": 0}, "mean_difference": 0.377, "mean_absolute_difference_as_percent_of_the_mean_size": 19.6, "mean_absolute_difference_in_changes_between_members_as_percent_of_their_mean_size": 20.0}, "optB88-vdW against r²SCAN+rVV10": {"on_each_member's_sign": {"agree": 3, "disagree": 0}, "on_each_pair's_order": {"agree": 3, "disagree": 0}, "mean_difference": 0.187, "mean_absolute_difference_as_percent_of_the_mean_size": 9.7, "mean_absolute_difference_in_changes_between_members_as_percent_of_their_mean_size": 25.9}}}, {"quantity": "the energy of the fastest reaction's top on the layer with one molecule missing, from the reactants, in eV"}]}